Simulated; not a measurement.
{"title": "Diffusion of Pd through HfC, as an interstitial", "series": ["Guests in HfC, between the sites", "Pd in conducting carbides, between the sites"], "method": "Plane-wave PAW DFT in our DFT code, in a neutral periodic cell of the ideal crystal, of fixed size, at 0 K, with no zero-point energy or spin–orbit coupling. The learned potential PET-OMat-S 1.0 proposed starting structures, and gives none of the values. r²SCAN relaxed them with quicker settings: a 2×2×2 k-mesh, a smearing of 0.2 eV, coarser grids, larger cores for a host's late metals, and plane waves that fade out around 390 eV. r²SCAN's energies are single points at those structures, on a 5×5×5 mesh (interpolated from a coarser one) with that cutoff at 390 eV and a search for lower electronic and magnetic states, and are extrapolated from a smearing of 0.1 eV to none. PBEsol, RPBE and optB86b-vdW gave single points on the coarse mesh, with spin only where r²SCAN has moments and with those structures stretched to each one's own lattice, and take r²SCAN's correction for the mesh.", "search": "The potential found 9 forms and tried 56 paths between them. r²SCAN then made 14 relaxations, screened the saddles that could matter by single points, and made 4 climbing-image elastic bands, from bent starts. No saddle's vibrations were calculated. The search lets the guest push out a host atom that stays near, but adds no other defect to the ideal crystal. This is diffusion through the perfect lattice, while in a real film grain boundaries are often much faster.", "definitions": "The migration barrier is the highest saddle of the lowest path found on which the guest can travel without end, over the defect's lowest form. The highest saddle over the guest's own element is the solution energy plus the barrier. The guest comes from face-centred cubic Pd. The host's formation energy takes its carbon from diamond. A relaxation volume is by how much the defect would swell a free crystal, and directions are on the conventional cell's three axes.", "known_errors": "Interstitials' barriers in compounds haven't been checked against measurements. In tests, a final mesh 1.6 times as dense moved 9 barriers by 0.01 eV on average (0.4% of their size, and 0.03 eV at most), and 21 vacancies' formation energies by 0.03 eV on average (1.4% of their size, and 0.13 eV at most). Cells of twice the size moved 14 barriers by 0.09 eV on average (3.0% of their size, and 0.39 eV at most), and 12 vacancies' formation energies by 0.07 eV on average (2.3% of their size, and 0.29 eV at most). VASP in our DFT code's place moved 7 barriers by 0.01 eV on average (0.3% of their size, and 0.02 eV at most), and 4 vacancies' formation energies by 0.01 eV on average (0.3% of their size, and 0.02 eV at most). The search can miss a lower path or form. Of 53 routes that a test searched again, twice as hard and with other potentials, 4 ended with a saddle or a resting form over 0.1 eV lower, and 2 with one that much higher, by up to 23% of the barrier. ", "host": {"name": "HfC", "structure": "rock salt", "space_group": "Fm-3m (225)", "r²SCAN lattice constants, Å": [4.641, 4.641, 4.641], "r²SCAN bulk modulus, GPa": 245, "supercell": "128 sites, at least 13.13 Å from their images", "formation energy, eV per atom": {"r²SCAN": -1.14, "PBEsol": -1.0, "RPBE": -0.97, "optB86b-vdW": -1.05}, "r²SCAN mean Bader charges, e": {"Hf": 2.07, "C": -2.07}, "r²SCAN chemical potentials, in eV from the pure elements'": {"Hf-rich (where C vacancies cost nothing)": {"Hf": -0.84, "C": -1.44}, "C-rich": {"Hf": -2.28, "C": 0.0}}}, "values": {"migration barrier, eV": {"r²SCAN": 1.98, "PBEsol": 2.38, "RPBE": 2.1, "optB86b-vdW": 2.15}, "solution energy, eV": {"r²SCAN": 7.11, "PBEsol": 6.78, "RPBE": 6.71, "optB86b-vdW": 6.94}, "highest saddle over the guest's own element, eV": {"r²SCAN": 9.09, "PBEsol": 9.16, "RPBE": 8.8, "optB86b-vdW": 9.09}, "directions": "That barrier is for travel in all three dimensions.", "with the guest never resting on a host atom's site": {"lowest such form over the lowest of all, eV": {"r²SCAN": 1.26, "PBEsol": 1.71, "RPBE": 1.42, "optB86b-vdW": 1.5}, "migration barrier from that form, eV": {"r²SCAN": 0.73, "PBEsol": 0.67, "RPBE": 0.68, "optB86b-vdW": 0.65}}, "agreement": "r²SCAN, PBEsol, RPBE and optB86b-vdW put the migration barrier from 1.98 to 2.38 eV, a spread of 20% of r²SCAN's value."}, "rates": {"about": "Each is log₁₀ of a rate in s⁻¹, as ν exp(−E/kT) with that functional's energy. ν is 2.6 THz, the frequency in a sine-shaped well of the limiting hop's r²SCAN height, length and mass. That leaves out the entropy and the number of equivalent hops, which can add two or more decades, and an error of 0.1 eV is 0.75 decades at 400 °C.", "one interstitial's passages over the highest saddle": {"100 °C": {"r²SCAN": -14.4, "PBEsol": -19.7, "RPBE": -15.9, "optB86b-vdW": -16.6}, "400 °C": {"r²SCAN": -2.4, "PBEsol": -5.4, "RPBE": -3.3, "optB86b-vdW": -3.7}, "800 °C": {"r²SCAN": 3.1, "PBEsol": 1.2, "RPBE": 2.6, "optB86b-vdW": 2.3}}}, "the lowest form, in r²SCAN": {"form": "The guest is on a site of C, 0.09 Å from its centre. An atom of C (2.1 Å from the guest) lies off the sites, 1.52 Å from an atom of C.", "guest's nearest atoms' distances, Å": {"C": [2.15], "Hf": [2.53, 2.53, 2.54, 2.54, 2.59, 2.59]}, "guest's Bader charge, e": -1.01, "guest's Bader volume, Å³": 17.6, "guest's moment, μB": 0.0, "relaxation volume, Å³": 21.3, "atoms around the guest (x y z from it, Å)": "C -1.06 -1.06 1.54; Hf 2.53 0.01 -0.10; Hf 0.01 2.53 -0.10; Hf -0.06 -2.54 -0.16; Hf -2.54 -0.06 -0.16; Hf -0.01 -0.01 -2.59; Hf 0.23 0.23 2.57; C -2.12 -0.17 2.18; C -0.17 -2.12 2.18; C 2.30 -2.32 -0.09; C -2.32 2.30 -0.09; C 2.38 0.01 2.25; C 0.01 2.38 2.25; C 2.32 2.32 -0.09; C 2.33 -0.01 -2.42; C -0.01 2.33 -2.42; C -0.02 -2.34 -2.42; C -2.34 -0.02 -2.42; C -2.43 -2.42 -0.15"}, "the highest saddle, in r²SCAN": {"on a hop in which": "the guest moves 2.3 Å", "guest's nearest atoms' distances, Å": {"C": [1.98, 1.99], "Hf": [2.23, 2.23]}, "guest's Bader charge, e": -0.39, "guest's Bader volume, Å³": 13.7, "guest's moment, μB": 0.0, "relaxation volume, Å³": 25.7, "atoms around the guest (x y z from it, Å)": "C 1.40 1.40 0.00; C -1.41 -1.41 -0.01; Hf -1.59 1.55 0.00; Hf 1.55 -1.60 0.00; Hf 1.17 1.17 -2.28; Hf 1.18 1.17 2.28; Hf -1.19 -1.20 2.27; Hf -1.20 -1.20 -2.28; C -1.23 1.20 2.29; C 1.21 -1.23 2.29; C -1.23 1.20 -2.30; C 1.20 -1.24 -2.30"}, "path": {"about": "Energies here are r²SCAN's with the quicker settings, over form A, which is the lowest with the final ones. These hops can be repeated without end, and each round advances the guest by 1.64 Å along [1 -1 0] on average.", "forms": {"A": {"energy, eV": 0.0, "form": "The guest is on a site of C, 0.09 Å from its centre. An atom of C (2.1 Å from the guest) lies off the sites, 1.52 Å from an atom of C."}, "B": {"energy, eV": 1.28, "form": "The guest lies off the sites, 2.01 Å from the nearest."}}, "hops": [{"from": "B", "to": "B", "in which": "the guest moves 2.3 Å", "top, eV": 2.06}]}, "run_times": ["r²SCAN relaxation of the perfect supercell, in our DFT code (128 atoms): 133 s on 16 vCPUs (AMD EPYC).", "r²SCAN single points at the full cutoff, on the fine mesh with a search for lower electronic states, and on the coarse mesh, in our DFT code (128 atoms): 695 s on 32 vCPUs (AMD EPYC).", "single points in PBEsol, RPBE, optB86b-vdW, in our DFT code (128 atoms): 339 s on 8 vCPUs (AMD EPYC).", "relaxations of a reference crystal or molecule in each functional, in our DFT code, 8 runs (1 to 8 atoms): 4 to 20 s each on 8 vCPUs (AMD EPYC, Intel Xeon).", "a search for forms and paths with the learned potential PET-OMat-S 1.0, which only proposes structures (129 atoms): 877 s on 8 vCPUs (Intel Xeon).", "a stretch of the search for the lowest path, which is many r²SCAN relaxations and elastic bands, in our DFT code (129 atoms): 176 s on one H100.", "r²SCAN single points at the full cutoff, on the fine mesh with a search for lower electronic states, and on the coarse mesh, in our DFT code, 3 runs (129 atoms): 39 to 42 s each on one H100.", "single points in PBEsol, RPBE, optB86b-vdW, in our DFT code (129 atoms): 31 s on one H100."]}